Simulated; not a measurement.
{"formula": "Ti8C5O3", "space_group": "R-3m", "property": "orbital make-up of the electronic states", "method": {"name": "r²SCAN, with Löwdin's projections of the states", "program": "our DFT code", "known_error": "In our tests on 61 crystals, our DFT code and VASP agreed within 0.05 eV on a centre and 1 point on a share nine times in ten, but another choice of orbitals often changes a share by 10 to 60% of itself, and typically moves a centre by 0.1 eV, or by 0.3 for an early metal's d and 0.7 for a metal's p."}, "notes": ["Our DFT code projects the states on free atoms' orbitals, made orthogonal by Löwdin's method, and our own script averages over energy, so counts and shares are approximate.", "A shell's centre is the mean energy of the middle 80% of its filled states, over all its element's atoms, and its marks are the means around their 10% and 90% points. Its count includes its share of the bonds, so a formally empty shell has one too.", "What a shell has below the lowest energy that is counted, as in the 2s bands of N, O and F, is left out, so its count can be short.", "Energies are from the Fermi level, and states are counted down to −12 eV. A shell may have gaps between its marks, so its centre is a mean and needn't be a level. Weight in a distant band can pull a mark far out, and the centre too.", "Densities of states are of both spins, and are converged to about 5%, except beside narrow peaks and in dips. Those at the Fermi level are averaged over about 0.1 eV, so beside a steep edge they take in its tail.", "The rest of the states lies in shells that aren't named, such as most elements' outer s, or in no orbital, as between the atoms. Most metals' empty p shells aren't projected on, so their neighbours' counts and shares take in part of that weight."], "values": {"filled_shells": {"Ti 3d": {"electrons_per_atom": 2.6, "centre_eV": -3.7, "lower_mark_eV": -8.5, "upper_mark_eV": -0.5}, "C 2p": {"electrons_per_atom": 3.4, "centre_eV": -3.87, "lower_mark_eV": -5.6, "upper_mark_eV": -2.4}, "O 2p": {"electrons_per_atom": 5.0, "centre_eV": -6.71, "lower_mark_eV": -7.6, "upper_mark_eV": -4.6}}, "states_at_the_fermi_level_per_eV_per_atom": 0.34, "mean_states_per_eV_per_atom_in_ranges_from_the_fermi_level": {"−1.5 to 0 eV": 0.23, "−0.3 to 0 eV": 0.31, "0 to 0.3 eV": 0.35, "0 to 1.5 eV": 0.51}, "shares_at_the_fermi_level_percent": {"Ti 3d": 86, "C 2p": 7, "O 2p": 5, "the rest": 2}, "states_at_the_fermi_level_per_eV_per_atom_of_its_element": {"Ti 3d": 0.6, "C 2p": 0.078, "O 2p": 0.086}}, "structure": {"cell": {"a": 6.072, "c": 15.021}, "sites": [["Ti", "6c", 0, 0, 0.2426], ["Ti", "18h", 0.1628, 0.8372, 0.0871], ["C", "3a", 0, 0, 0], ["C", "3b", 0, 0, 0.5], ["C", "9d", 0.5, 0, 0.5], ["O", "9e", 0.5, 0, 0]], "relaxed_in": "r²SCAN", "starting_structure": "a guess, made by putting other elements into another crystal's structure, and relaxing or resizing it with learned potentials"}, "ground_state": {"method": "r²SCAN", "program": "our DFT code", "energy_above_hull_meV_per_atom": 5, "magnetic_order": "none"}, "notes_on_the_results": {"notes": ["Within 1.5 eV of the Fermi level the density of states, per eV and atom and averaged over about 0.1 eV, is highest (0.98) at the upper end of that range. Within 1.5 eV of the Fermi level it is lowest (0.086) at the lower end of that range."]}, "run_times": {"this_property": ["Our DFT code, r²SCAN single point with density of states (16 atoms, 7×7×7 k-mesh, 13×13×13 k-mesh for the density of states): 18 s on 16 vCPUs (AMD EPYC)."]}}